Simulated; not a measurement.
{"material": "Pnna BiTaO₄(100) on Pnma Li₃PO₄(100)", "family": "junctions of semiconductors and insulators", "design": {"substrate": "Li3PO4", "film": "BiTaO4", "fit": 1}, "method": "One abrupt interface between two stoichiometric slabs in vacuum, at 0 K, with the film strained to the substrate. Indices are on the axes of each space group's standard setting. Each crystal was relaxed beforehand in r²SCAN+rVV10 in VASP. The learned potential PET-MAD ranked its faces and endings, and with D3 chose the arrangement, and but for magnetic metals and some other magnets set the film's thinning and inner displacements and each slab's far face, which DFT holds as they are. r²SCAN+rVV10 in our DFT code (PAW, 480 eV, dipole correction) relaxed up to 6 Å on each side of the interface, and the same atoms of each slab alone, for up to three pairs of endings. The values are those of the pair with the highest work of separation less the cost of its two cuts, which is the potential's less what the bare slabs gain in DFT. Band edges are those of the unstrained bulk crystals in HSE06, plus any spin–orbit shift from r²SCAN in VASP, lined up by the atoms' potentials in each slab's middle, and followed to the interface along any field there.", "check_against_measurements": {"summary": "The valence offsets were compared with published measurements on 103 pairs, whatever face was measured, and the conduction offsets on 40, many of them derived from measured gaps. They were 0.91 and 0.93 eV off (root mean square). Half of the valence offsets were within 0.38 eV, but 19 missed by over 1 eV, and the worst by 3.9 eV. Sorted afterwards, those with a face that is said to be made neutral by a partly filled plane, or with a warning of a field, did no better than predicting no change, and those with a gap of over 6 eV were about 1.2 eV off. The work and the dipole are unchecked. About a fifth of the library was added after this comparison: most of its magnets, ordered alloys and semimetals, every crystal of over 24 atoms, and those with Pr, Nd or a noble gas.", "properties": {"valence offset": {"bar": "missed, with a mean error in a change of 0.92 eV, against a bar of 0.35 and 1.76 for predicting no change", "least_change_taken_as_resolved": "0.95 eV"}, "conduction offset": {"bar": "missed, with a mean error in a change of 0.70 eV, against a bar of 0.35 and 1.42 for predicting no change", "least_change_taken_as_resolved": "0.95 eV"}}}, "warnings": ["Only those faces of Li₃PO₄ that have small cells were tried, so it may have one of lower energy.", "Nothing tests how far the two crystals would react in time, or whether this interface could be grown. Other faces, endings or oxygen contents can give very different values."], "caution": "Some of these results are doubtful; see the notes after them.", "substrate": {"formula": "Li3PO4", "space_group": "Pnma", "lattice_lengths_A": [10.405, 6.064, 4.876], "face": "(100)", "cells_in_the_ending": 1, "outer_planes_before_relaxing": "Li₂O₂, LiPO at 0.8 Å, O at 1.2 Å, LiO at 2.4 Å", "on_the_relaxed_bare_face": "each element's outermost atom lies at a depth of 0.0 Å for O, 0.1 Å for Li and 0.7 Å for P", "hse06_gap_eV": 7.96, "r2scan_rvv10_gap_without_spin_orbit_coupling_eV": 6.7, "spin_orbit_coupling_included": false, "bare_ionisation_energy_eV": 7.4, "bare_electron_affinity_eV": -0.57}, "film": {"formula": "BiTaO4", "space_group": "Pnna", "lattice_lengths_A": [5.634, 11.756, 4.963], "face": "(100)", "cells_in_the_ending": 1, "outer_planes_before_relaxing": "TaO₂, O₂ at 0.3 Å, Bi₂ at 0.9 Å, TaO₂ at 1.5 Å", "on_the_relaxed_bare_face": "each element's outermost atom lies at a depth of 0.0 Å for O, 0.3 Å for Bi and 1.2 Å for Ta", "note": "The lattice lengths are the unstrained crystal's, and the bare levels the strained film's.", "hse06_gap_eV": 4.21, "r2scan_rvv10_gap_without_spin_orbit_coupling_eV": 3.47, "spin_orbit_coupling_included": true, "bare_ionisation_energy_eV": 7.2, "bare_electron_affinity_eV": 2.99}, "fit": "1 cell of BiTaO₄(100) on 2 of Li₃PO₄(100), with [001] along [001], in 59.1 Å² and 212 atoms; the film is strained by +3.2% and −1.8% in the plane and +0.2% along its normal", "values": {"valence_offset_eV": 0.81, "conduction_offset_eV": -2.94, "work_of_separation_J_per_m2": 0.75, "shortest_distance_across_A": 1.84, "interface_dipole_eV": 0.62, "alignment": "straddling (type I), with the lower conduction edge in BiTaO₄ and the higher valence edge in BiTaO₄"}, "standard_errors": {}, "definitions": {"valence_offset_eV": "The film's valence edge less the substrate's.", "conduction_offset_eV": "The film's conduction edge less the substrate's.", "work_of_separation_J_per_m2": "The energy to part the interface into two relaxed slabs, with the film still strained.", "shortest_distance_across_A": "The shortest distance between an atom of the substrate and one of the film.", "interface_dipole_eV": "How far joining raises the film's levels against the substrate's, from where a common vacuum level puts them."}, "search": ["the learned potential PET-MAD, with D3's dispersion, relaxed 32 placings, and has a work of separation of 0.83 J/m² for this one", "Li₃PO₄ ends, before relaxing and in one cell of its face, in Li₂O₂, LiPO at 0.8 Å, O at 1.2 Å, LiO at 2.4 Å", "BiTaO₄ ends, before relaxing and in one cell of its face, in TaO₂, O₂ at 0.3 Å, Bi₂ at 0.9 Å, TaO₂ at 1.5 Å"], "other_endings": [], "bonding": "shortest distance across 1.84 Å (O–Li, the film's atom first); contacts within 1.17 times their covalent radii and 0.7 Å of both atoms' shortest: O–Li 6.8 per nm² at 1.84–2.01 Å, Bi–O 1.7 per nm² at 2.35 Å", "structure": {"cell_A": [[4.876, 0.0, 0.0], [0.0, 12.127, 0.0], [0.0, 0.0, 53.76]], "symbols": "Li Li O O O P Li O O Li P O O O Li Li Li Li O O O P Li O O Li P O O O Li Li Li Li O O O P Li O O Li P O O O Li Li Li Li O O O P Li O O Li P O O O Li Li Li Li O O O P Li O O Li P O O O Li Li Li Li O O O P Li O O Li P O O O Li Li Li Li O O O P Li O O Li P O O O Li Li Li Li O O O P Li O O Li P O O O Li Li O O Ta O O Bi Bi O O Ta O O O O Ta O O Bi Bi O O Ta O O O O Ta O O Bi Bi O O Ta O O O O Ta O O Bi Bi O O Ta O O O O Ta O O Bi Bi O O Ta O O O O Ta O O Bi Bi O O Ta O O O O Ta O O Bi Bi O O Ta O O", "substrate_atoms": 128, "positions_from_the_learned_potential_A": [[4.0, 0.06, 6.91], [4.0, 2.98, 6.9], [1.0, 0.24, 6.83], [1.0, 2.79, 6.83], [3.06, 1.52, 7.53], [1.5, 1.52, 7.53], [1.05, 4.55, 7.62], [3.85, 4.55, 7.91], [1.02, 1.51, 9.0], [3.88, 1.52, 9.28], [3.36, 4.55, 9.38], [1.82, 4.55, 9.39], [3.87, 5.81, 10.1], [3.88, 3.29, 10.1], [0.96, 6.06, 10.16], [0.96, 3.03, 10.16], [3.39, 0.01, 11.93], [3.39, 3.02, 11.93], [1.43, 0.26, 12.0], [1.43, 2.78, 12.0], [4.26, 1.52, 12.72], [0.93, 1.52, 12.73], [1.45, 4.55, 12.85], [3.44, 4.55, 13.11], [1.43, 1.52, 14.18], [3.43, 1.52, 14.44], [3.95, 4.55, 14.56], [0.62, 4.55, 14.57], [3.44, 5.81, 15.29], [3.44, 3.29, 15.29], [1.48, 6.06, 15.36], [1.48, 3.04, 15.36], [3.92, 0.01, 17.13], [3.92, 3.02, 17.13], [1.0, 0.26, 17.2], [1.0, 2.78, 17.2], [3.05, 1.52, 17.92], [1.51, 1.52, 17.93], [0.99, 4.55, 18.05], [3.87, 4.55, 18.31], [1.01, 1.52, 19.38], [3.89, 1.52, 19.64], [3.36, 4.55, 19.76], [1.82, 4.55, 19.78], [3.87, 5.81, 20.5], [3.87, 3.29, 20.5], [0.95, 6.06, 20.56], [0.95, 3.04, 20.56], [3.4, 0.01, 22.35], [3.4, 3.04, 22.33], [1.44, 0.25, 22.4], [1.46, 2.78, 22.38], [4.28, 1.54, 23.1], [0.94, 1.52, 23.12], [1.45, 4.56, 23.29], [3.46, 4.56, 23.51], [1.45, 1.53, 24.57], [3.51, 1.62, 24.89], [3.94, 4.62, 24.97], [0.61, 4.57, 25.04], [3.47, 5.87, 25.71], [3.35, 3.39, 25.74], [1.56, 6.22, 25.9], [1.41, 3.02, 25.75], [4.0, 6.12, 6.91], [4.0, 9.04, 6.9], [1.0, 6.31, 6.83], [1.0, 8.85, 6.83], [3.06, 7.58, 7.53], [1.5, 7.58, 7.53], [1.05, 10.61, 7.62], [3.85, 10.61, 7.91], [1.02, 7.58, 9.0], [3.88, 7.58, 9.28], [3.36, 10.61, 9.38], [1.82, 10.61, 9.39], [3.87, 11.87, 10.1], [3.88, 9.35, 10.1], [0.96, 12.12, 10.16], [0.96, 9.1, 10.16], [3.39, 6.07, 11.93], [3.39, 9.09, 11.93], [1.43, 6.32, 12.0], [1.43, 8.84, 12.0], [4.26, 7.58, 12.72], [0.93, 7.58, 12.73], [1.45, 10.61, 12.85], [3.44, 10.61, 13.11], [1.43, 7.58, 14.18], [3.43, 7.58, 14.44], [3.95, 10.61, 14.56], [0.62, 10.61, 14.57], [3.44, 11.87, 15.29], [3.44, 9.35, 15.29], [1.48, 12.12, 15.36], [1.48, 9.1, 15.36], [3.92, 6.07, 17.13], [3.92, 9.09, 17.13], [1.0, 6.32, 17.2], [1.0, 8.84, 17.2], [3.05, 7.58, 17.92], [1.51, 7.58, 17.93], [0.99, 10.61, 18.05], [3.87, 10.61, 18.31], [1.01, 7.58, 19.38], [3.89, 7.58, 19.64], [3.36, 10.61, 19.76], [1.82, 10.61, 19.78], [3.87, 11.87, 20.5], [3.87, 9.35, 20.5], [0.95, 12.12, 20.56], [0.95, 9.1, 20.56], [3.39, 6.09, 22.35], [3.4, 9.03, 22.32], [1.42, 6.29, 22.38], [1.44, 8.8, 22.34], [4.27, 7.58, 23.17], [0.94, 7.56, 23.12], [1.47, 10.54, 23.19], [3.44, 10.54, 23.48], [1.5, 7.58, 24.54], [3.46, 7.63, 25.0], [4.0, 10.67, 24.9], [0.65, 10.44, 24.91], [3.65, 12.0, 25.53], [3.35, 9.55, 25.82], [1.62, 12.01, 25.52], [1.43, 8.88, 25.88], [1.71, 8.77, 46.93], [0.13, 6.08, 46.49], [1.0, 7.63, 45.78], [2.16, 2.15, 46.02], [4.7, 0.44, 45.58], [3.38, 10.97, 45.52], [3.72, 4.85, 45.36], [2.42, 6.92, 44.76], [4.69, 8.66, 44.75], [1.11, 1.66, 44.69], [2.07, 12.0, 44.28], [0.26, 3.52, 44.45], [2.65, 9.55, 43.55], [4.44, 5.99, 43.6], [3.48, 7.84, 43.2], [2.28, 2.32, 43.14], [4.85, 1.01, 42.92], [1.21, 10.88, 42.55], [0.93, 4.64, 42.54], [2.27, 7.12, 41.97], [4.76, 8.39, 41.95], [3.51, 1.68, 41.82], [2.7, 11.98, 41.54], [4.26, 3.56, 41.59], [1.86, 9.6, 40.62], [0.28, 5.91, 40.61], [1.07, 7.76, 40.4], [2.32, 2.33, 40.25], [4.68, 1.06, 40.24], [3.37, 10.79, 39.68], [3.64, 4.72, 39.69], [2.34, 7.13, 39.12], [4.69, 8.39, 39.12], [1.07, 1.69, 38.97], [1.85, 11.97, 38.75], [0.28, 3.54, 38.75], [2.72, 9.6, 37.8], [4.29, 5.91, 37.79], [3.51, 7.76, 37.58], [2.25, 2.33, 37.43], [4.77, 1.06, 37.42], [1.2, 10.79, 36.86], [0.93, 4.72, 36.86], [2.24, 7.13, 36.3], [4.76, 8.39, 36.29], [3.51, 1.69, 36.14], [2.72, 11.97, 35.93], [4.29, 3.54, 35.93], [1.86, 9.6, 34.97], [0.28, 5.91, 34.97], [1.07, 7.76, 34.76], [2.32, 2.33, 34.6], [4.68, 1.06, 34.6], [3.37, 10.79, 34.03], [3.64, 4.72, 34.04], [2.34, 7.13, 33.48], [4.69, 8.39, 33.47], [1.07, 1.69, 33.32], [1.85, 11.97, 33.11], [0.28, 3.54, 33.1], [2.76, 9.62, 32.07], [4.24, 5.86, 32.07], [3.52, 7.73, 31.89], [2.27, 2.47, 31.82], [4.68, 0.96, 31.88], [1.1, 10.55, 31.14], [0.99, 4.78, 31.18], [2.36, 7.21, 30.48], [0.06, 8.4, 30.83], [3.49, 1.66, 30.65], [2.14, 0.29, 30.14], [4.65, 3.26, 30.17], [1.77, 9.64, 29.21], [0.47, 5.75, 29.21], [0.99, 7.64, 28.98], [2.66, 2.47, 28.92], [4.52, 0.5, 29.24], [3.46, 10.28, 28.05], [3.99, 4.05, 28.11], [1.74, 7.53, 27.34], [4.27, 8.38, 28.29], [1.22, 1.14, 28.5], [1.66, 11.96, 27.35], [0.51, 2.6, 27.44]], "relaxed_positions_A": [[4.0, 0.06, 6.91], [4.0, 2.98, 6.9], [1.0, 0.24, 6.83], [1.0, 2.79, 6.83], [3.06, 1.52, 7.53], [1.5, 1.52, 7.53], [1.05, 4.55, 7.62], [3.85, 4.55, 7.91], [1.02, 1.51, 9.0], [3.88, 1.52, 9.28], [3.36, 4.55, 9.38], [1.82, 4.55, 9.39], [3.87, 5.81, 10.1], [3.88, 3.29, 10.1], [0.96, 6.06, 10.16], [0.96, 3.03, 10.16], [3.39, 0.01, 11.93], [3.39, 3.02, 11.93], [1.43, 0.26, 12.0], [1.43, 2.78, 12.0], [4.26, 1.52, 12.72], [0.93, 1.52, 12.73], [1.45, 4.55, 12.85], [3.44, 4.55, 13.11], [1.43, 1.52, 14.18], [3.43, 1.52, 14.44], [3.95, 4.55, 14.56], [0.62, 4.55, 14.57], [3.44, 5.81, 15.29], [3.44, 3.29, 15.29], [1.48, 6.06, 15.36], [1.48, 3.04, 15.36], [3.92, 0.01, 17.13], [3.92, 3.02, 17.13], [1.0, 0.26, 17.2], [1.0, 2.78, 17.2], [3.05, 1.52, 17.92], [1.51, 1.52, 17.93], [0.99, 4.55, 18.05], [3.87, 4.55, 18.31], [1.01, 1.52, 19.38], [3.89, 1.52, 19.64], [3.36, 4.55, 19.76], [1.82, 4.55, 19.78], [3.87, 5.81, 20.5], [3.87, 3.29, 20.5], [0.95, 6.06, 20.56], [0.95, 3.04, 20.56], [3.4, 0.01, 22.35], [3.4, 3.04, 22.33], [1.44, 0.24, 22.41], [1.46, 2.78, 22.4], [4.27, 1.54, 23.11], [0.94, 1.52, 23.13], [1.45, 4.55, 23.3], [3.47, 4.56, 23.53], [1.45, 1.53, 24.58], [3.5, 1.62, 24.89], [3.93, 4.62, 24.99], [0.61, 4.57, 25.06], [3.46, 5.86, 25.73], [3.35, 3.38, 25.76], [1.55, 6.22, 25.91], [1.4, 3.01, 25.76], [4.0, 6.12, 6.91], [4.0, 9.04, 6.9], [1.0, 6.31, 6.83], [1.0, 8.85, 6.83], [3.06, 7.58, 7.53], [1.5, 7.58, 7.53], [1.05, 10.61, 7.62], [3.85, 10.61, 7.91], [1.02, 7.58, 9.0], [3.88, 7.58, 9.28], [3.36, 10.61, 9.38], [1.82, 10.61, 9.39], [3.87, 11.87, 10.1], [3.88, 9.35, 10.1], [0.96, 12.12, 10.16], [0.96, 9.1, 10.16], [3.39, 6.07, 11.93], [3.39, 9.09, 11.93], [1.43, 6.32, 12.0], [1.43, 8.84, 12.0], [4.26, 7.58, 12.72], [0.93, 7.58, 12.73], [1.45, 10.61, 12.85], [3.44, 10.61, 13.11], [1.43, 7.58, 14.18], [3.43, 7.58, 14.44], [3.95, 10.61, 14.56], [0.62, 10.61, 14.57], [3.44, 11.87, 15.29], [3.44, 9.35, 15.29], [1.48, 12.12, 15.36], [1.48, 9.1, 15.36], [3.92, 6.07, 17.13], [3.92, 9.09, 17.13], [1.0, 6.32, 17.2], [1.0, 8.84, 17.2], [3.05, 7.58, 17.92], [1.51, 7.58, 17.93], [0.99, 10.61, 18.05], [3.87, 10.61, 18.31], [1.01, 7.58, 19.38], [3.89, 7.58, 19.64], [3.36, 10.61, 19.76], [1.82, 10.61, 19.78], [3.87, 11.87, 20.5], [3.87, 9.35, 20.5], [0.95, 12.12, 20.56], [0.95, 9.1, 20.56], [3.4, 6.08, 22.35], [3.4, 9.03, 22.32], [1.42, 6.28, 22.39], [1.44, 8.8, 22.36], [4.27, 7.58, 23.18], [0.94, 7.56, 23.13], [1.47, 10.54, 23.2], [3.45, 10.54, 23.5], [1.5, 7.57, 24.55], [3.46, 7.62, 24.99], [4.0, 10.67, 24.92], [0.65, 10.44, 24.93], [3.64, 12.0, 25.55], [3.35, 9.54, 25.84], [1.61, 12.02, 25.53], [1.44, 8.89, 25.87], [1.71, 8.77, 46.94], [0.14, 6.09, 46.5], [1.0, 7.64, 45.79], [2.16, 2.15, 46.03], [4.7, 0.44, 45.58], [3.39, 10.98, 45.53], [3.72, 4.86, 45.37], [2.43, 6.92, 44.77], [4.7, 8.67, 44.76], [1.11, 1.66, 44.7], [2.07, 12.01, 44.29], [0.26, 3.52, 44.45], [2.65, 9.55, 43.56], [4.45, 5.99, 43.61], [3.49, 7.84, 43.21], [2.28, 2.32, 43.15], [4.85, 1.01, 42.93], [1.21, 10.89, 42.56], [0.94, 4.64, 42.55], [2.27, 7.12, 41.97], [4.77, 8.39, 41.96], [3.52, 1.68, 41.83], [2.7, 11.98, 41.55], [4.26, 3.57, 41.6], [1.86, 9.61, 40.63], [0.29, 5.92, 40.62], [1.07, 7.76, 40.41], [2.33, 2.34, 40.26], [4.68, 1.07, 40.25], [3.38, 10.79, 39.69], [3.64, 4.73, 39.69], [2.34, 7.13, 39.13], [4.69, 8.4, 39.13], [1.08, 1.7, 38.97], [1.86, 11.98, 38.76], [0.28, 3.54, 38.76], [2.72, 9.61, 37.8], [4.3, 5.92, 37.8], [3.51, 7.76, 37.59], [2.25, 2.33, 37.43], [4.77, 1.06, 37.43], [1.21, 10.79, 36.87], [0.94, 4.73, 36.87], [2.25, 7.13, 36.31], [4.77, 8.4, 36.3], [3.51, 1.69, 36.15], [2.73, 11.98, 35.94], [4.29, 3.55, 35.93], [1.86, 9.61, 34.98], [0.29, 5.92, 34.97], [1.07, 7.76, 34.76], [2.33, 2.34, 34.61], [4.68, 1.07, 34.6], [3.38, 10.79, 34.04], [3.64, 4.73, 34.05], [2.34, 7.13, 33.48], [4.69, 8.4, 33.48], [1.08, 1.7, 33.33], [1.86, 11.98, 33.12], [0.28, 3.54, 33.11], [2.77, 9.63, 32.08], [4.25, 5.86, 32.08], [3.52, 7.74, 31.9], [2.27, 2.48, 31.83], [4.68, 0.95, 31.9], [1.11, 10.55, 31.15], [1.0, 4.78, 31.2], [2.36, 7.21, 30.5], [0.06, 8.4, 30.84], [3.5, 1.66, 30.66], [2.14, 0.29, 30.15], [4.65, 3.26, 30.19], [1.77, 9.64, 29.22], [0.48, 5.74, 29.22], [0.99, 7.64, 28.99], [2.65, 2.47, 28.94], [4.51, 0.5, 29.26], [3.47, 10.28, 28.06], [3.98, 4.04, 28.13], [1.74, 7.55, 27.34], [4.26, 8.37, 28.32], [1.21, 1.14, 28.52], [1.65, 11.95, 27.37], [0.51, 2.61, 27.46]], "largest_force_eV_per_A": 0.076}, "notes_on_the_results": {"warnings": ["Alone, the slab of BiTaO₄ has rearranged, moving an atom of Bi by 1.6 Å. Its bare levels are that slab's, and the work is measured against it."]}, "run_times": ["structure search with the learned potential PET-MAD and D3 (212 atoms): 633 s on 16 vCPUs (AMD EPYC).", "r²SCAN+rVV10 potentials and edges of a bulk crystal in our DFT code, 2 runs (24 to 32 atoms): 6 to 7 s each on 16 vCPUs (AMD EPYC).", "HSE06 band edges of a bulk crystal in our DFT code, 2 runs (24 to 32 atoms): 6 to 16 s each on 60 vCPUs (AMD EPYC).", "r²SCAN+rVV10 relaxation of a slab in our DFT code, 3 runs (84 to 212 atoms): 73 to 423 s each on 16 vCPUs (AMD EPYC, Intel Xeon).", "r²SCAN+rVV10 single point of a slab in our DFT code, 3 runs (84 to 212 atoms): 34 to 192 s each on 16 vCPUs (AMD EPYC)."]}